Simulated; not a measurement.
{"property": "the binding of an adsorbed atom to a step, and its effect on the step's energy", "crystal": "hcp Ru", "terrace": "(0001)", "step": "the A step (close-packed, with a square microfacet)", "guest": "Si", "series": ["Adsorbed atoms at the A step (close-packed, with a square microfacet) on Ru(0001), by the guest", "Si adsorbed at steps, by the surface and its step"], "method": "Plane-wave PAW DFT in VASP 6.6.1, in r²SCAN+rVV10, PBEsol and RPBE, with the datasets Si and Ru (made for PBE), a cutoff of 400 eV and 0.3 eV of first-order Methfessel–Paxton smearing, from which the energies are extrapolated to none. In rVV10, b is 11.95. PBEsol relaxed the atoms, keeping their symmetry, until no force passed 0.019 eV/Å, with rough real-space projectors and 5 k-points in the whole zone. Each method's energy is a single point on that structure, stretched to the method's own bulk lattice, on 9 k-points in PBEsol and as dense a mesh in the others. The runs have no spin. There is no spin–orbit, zero-point or thermal term. No reconstruction was tried, though some real faces and edges have one. The slab is a (01-19) vicinal face of 138 atoms, about 5 layers thick with its lowest 69 atoms held, whose terraces are 10.5 Å wide on average, between A and B steps in turn. It has one guest in each 8.1 Å along the steps. All sites share that cell and k-mesh, and the single points have a dipole correction.", "definitions": "The guest was relaxed from 4 hollow, bridge and top sites in the terrace's middle, and from 7 at the step: the hollows beside its edge or its foot, which is the lower terrace's first bare row, and the edge's bridges and tops. Of those starts, 5 were stopped after at most 15 steps, while still moving and over 0.5 eV above the lowest at the same place. Starts that ended alike are listed once, and one that slid to a repeat of a terrace's site nearer to a step is left out, though it can lie lower. Up to three sites at each place, within 0.15 eV of its lowest, then had each method's single point. No vibrations were calculated, so some sites may be saddles. Sites under the surface, at kinks or in place of a host's atom weren't tried, and may lie lower. The binding is the lowest energy in the terrace's middle less the lowest at the step, so a positive one means that the guest gathers at steps. The ratio of occupancies is the Boltzmann factor of that alone, for dilute guests in equilibrium. The change in the step's energy is for moving one guest from the terraces to each 8.1 Å of step. Distances are PBEsol's, with the edge and the terrace's plane taken at the unrelaxed sites, and neighbours' coordinates are along the step, across it towards the lower terrace, and up from the terrace. A change in the work function is from the clean slab's, is converged only to about 0.04 eV, and is left out where a run's density hadn't settled enough for that.", "known_errors": "This method missed our check against 30 observations of whether a guest gathers at steps, which asked it to beat always guessing steps. The sign of r²SCAN+rVV10's binding was right in 27 of the 29 that it was run on, and PBEsol's and RPBE's in 28 of 30, exactly as many as by that guess. Every wrong sign was that of a binding within about 0.06 eV of zero, and r²SCAN+rVV10's for Fe in Pt compared unlike magnetic states. The test is weak: only two of the observed guests stay on terraces, several were seen as rows and not as single atoms, and it doesn't test the binding's size. Those counts are for our usual k-mesh. On a denser one, r²SCAN+rVV10's binding of S on Cu(100) goes from just under zero to 0.02 eV, which makes that sign wrong too. The cell's size is the largest numerical error that we found. In PBEsol tests of guests on Cu, Mo and Ru, terraces about 1.5 times as wide moved the binding by 0.01 to 0.12 eV, which is 5 to 40% of those over 0.1 eV. From five to seven layers, that of Cu in Mo ranged from 0.30 to 0.35 eV. From five to eight, that of In in Cu fell from 0.13 to 0.09 eV, though on a denser k-mesh only from 0.11 to 0.10. Denser meshes moved four guests' bindings by at most 0.02 eV (17%), but that of S on a thinner slab of Cu(100) from 0.03 to 0.06 eV. For 40 guests on Cu and Ag that we chose for their sensitivity to the mesh, one 1.4 times as dense each way as our usual one moved the bindings by a median of 0.03 eV and by at most 0.05 eV, and those over 0.1 eV by 4 to 30%. On Al, a mesh 1.7 times as dense each way as our usual one moved them by up to 0.05 eV, which took that of Ag from 0.25 to 0.20 eV (20%). Relaxing in each method moved those of In and O on Cu, which have no spin, by under 0.01 eV (5%). In r²SCAN+rVV10 it lowered that of Mo in Cu, whose moment differs between methods, by 0.03 eV (19%). Randomly moved starts found no lower site in four cases.", "binding_to_the_step_eV": {"r²SCAN+rVV10": 1.17, "PBEsol": 1.21, "RPBE": 1.05}, "agreement": "The methods agree on its sign, and their range is 14% of their mean.", "lowest_at_the_step": {"r²SCAN+rVV10": "site 3", "PBEsol": "site 3", "RPBE": "site 3"}, "check_of_the_k_mesh": "On the relaxations' mesh, which is about 1.5 times as coarse each way, PBEsol's binding changes by +7 meV (1%), and its energies relative to the terrace by up to 7 meV. The values' own mesh usually errs by much less.", "log10_of_the_ratio_of_the_best_step_site's_occupancy_to_the_best_terrace_site's": {"25 °C": {"r²SCAN+rVV10": 19.7, "PBEsol": 20.4, "RPBE": 17.7}, "200 °C": {"r²SCAN+rVV10": 12.4, "PBEsol": 12.9, "RPBE": 11.1}, "400 °C": {"r²SCAN+rVV10": 8.7, "PBEsol": 9.0, "RPBE": 7.8}}, "change_in_the_step's_energy_at_this_coverage_meV_per_ang": {"r²SCAN+rVV10": -144, "PBEsol": -150, "RPBE": -128}, "clean_A_and_B_steps_mean_energy_from_thicker_slabs_meV_per_ang": {"r²SCAN+rVV10": 229, "PBEsol": 230, "RPBE": 187}, "sites": [{"site": 1, "place": "on the terrace, in an hcp hollow", "nearest_atoms": "3 Ru of the terrace at 2.35 Å", "above_the_terrace's_plane_ang": 1.65, "energy_relative_to_the_lowest_on_the_terrace_eV": {"r²SCAN+rVV10": 0.0, "PBEsol": 0.0, "RPBE": 0.0}, "neighbours_from_the_guest_ang": ["Ru 1.43 0.82 -1.67", "Ru -1.43 0.82 -1.67", "Ru 0.00 -1.67 -1.66"]}, {"site": 2, "place": "on the terrace, in an fcc hollow", "nearest_atoms": "3 Ru of the terrace at 2.37 to 2.39 Å", "above_the_terrace's_plane_ang": 1.76, "energy_above_this_place's_lowest_in_the_relaxations_eV": {"PBEsol": 0.32}}, {"site": 3, "place": "at the step", "nearest_atoms": "2 Ru of the foot at 2.40 Å, 2 Ru of the edge at 2.55 Å and 1 Ru of the terrace at 2.56 Å", "beyond_the_edge_ang": 2.07, "above_the_edge_ang": -0.3, "energy_relative_to_the_lowest_on_the_terrace_eV": {"r²SCAN+rVV10": -1.17, "PBEsol": -1.21, "RPBE": -1.05}, "neighbours_from_the_guest_ang": ["Ru -1.40 -0.54 -1.87", "Ru 1.40 -0.54 -1.87", "Ru -1.34 -2.15 0.22", "Ru 1.34 -2.15 0.22", "Ru 0.00 1.83 -1.79"]}, {"site": 4, "place": "at the step, in an hcp hollow", "nearest_atoms": "1 Ru of the terrace at 2.32 Å and 2 Ru of the edge at 2.36 Å", "beyond_the_edge_ang": -0.76, "above_the_edge_ang": 1.55, "energy_above_this_place's_lowest_in_the_relaxations_eV": {"PBEsol": 1.37}}], "clean_slab_in_PBEsol": {"work_function_eV": 4.86, "atom_of_the_terrace": {"neighbours_within_3.1_ang": 9, "filled_d_states'_centre_relative_to_the_Fermi_level_eV": -2.71}, "atom_of_the_foot": {"neighbours_within_3.1_ang": 10, "filled_d_states'_centre_relative_to_the_Fermi_level_eV": -2.84}, "atom_of_the_edge": {"neighbours_within_3.1_ang": 7, "filled_d_states'_centre_relative_to_the_Fermi_level_eV": -2.55}}, "bulk_lattices_ang": {"r²SCAN+rVV10": {"a": 2.701, "c": 4.253}, "PBEsol": {"a": 2.687, "c": 4.235}, "RPBE": {"a": 2.728, "c": 4.299}}, "run_times": ["r²SCAN+rVV10 fit of a bulk lattice, in VASP (2 atoms): 517 s on 16 vCPUs (AMD EPYC).", "PBEsol fit of a bulk lattice, in VASP (2 atoms): 189 s on 16 vCPUs (AMD EPYC).", "RPBE fit of a bulk lattice, in VASP (2 atoms): 158 s on 16 vCPUs (AMD EPYC).", "PBEsol relaxation of a slab, in VASP, 12 runs (46 to 139 atoms): 730 to 4,929 s each on 32 vCPUs (AMD EPYC, Intel Xeon).", "PBEsol relaxation of a slab, in VASP, which ended unfinished, 8 runs (139 atoms): 3,275 to 7,847 s each on 32 vCPUs (AMD EPYC, Intel Xeon).", "PBEsol single point of a slab, in VASP, 5 runs (138 to 139 atoms): 1,745 to 4,052 s each on 32 vCPUs (AMD EPYC, Intel Xeon).", "r²SCAN+rVV10 single point of a slab, in VASP, 3 runs (139 atoms): 3,812 to 3,869 s each on 32 vCPUs (AMD EPYC, Intel Xeon).", "RPBE single point of a slab, in VASP, 3 runs (139 atoms): 1,740 to 2,455 s each on 32 vCPUs (AMD EPYC, Intel Xeon)."]}